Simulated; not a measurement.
{"property": "cleavage with guests", "host": "Co", "host_structure": "hcp", "plane": "(0 0 0 1)", "guest": "H between sites", "coverage": "6.37 per nm², which is 1 in 3 of the plane's own cells", "series": ["The cleavage of hcp Co on (0 0 0 1), with guests between sites, 1 in 3 cells", "The cleavage of hcp Co on (0 0 0 1), with H between sites"], "definition": "The guests lie in an ordered sheet at the cut. The work of separation is the energy to part the crystal at a cut, per unit area, and so is the sum of the two new faces' energies. The rigid one moves the two sides apart with no atom relaxed, and the traction is its slope with the opening. The relaxed work's change for each guest is the guest's energy on the new face less that in the crystal, which is the segregation energy in Rice and Wang's theory of embrittlement. A negative one weakens the crystal. The number of guests is fixed, as in a fast fracture, and every cell is neutral. The relaxed work takes them from their lowest form in the crystal to their lowest on a face, and the rigid one parts the crystal as it has relaxed around them. The rigid values are those of one cut. The cut one layer further along, or one that leaves the guests on the other half, can be weaker. Other defects of the same atoms in the crystal, such as a guest on a host atom's site, with that atom pushed out, weren't searched, and may be lower. The z axis is the plane's normal, so a slab's upper face is (0 0 0 1).", "method": "PBEsol in VASP 6.6.1 (a patched build), on 24 sites that are 15.9 Å thick, in a cell of 4.26 × 4.26 Å at 60°, with about 12.5 Å of vacuum once they're apart. The learned potential PET-OMat ranked the plane's cuts, of which PBEsol's lowest was taken, and searched the clean faces for a reconstruction in this cell. It then relaxed the guest from a grid over the faces and from just under them, and from the crystal's empty spheres near the cut, in 140 relaxations. PBEsol relaxed the lowest forms, and every value and structure here is DFT's. In the crystal the plane's lattice and the cell's lean were held, and its height relaxed on the coarser mesh, so the traction at no opening isn't quite zero. The guest was given no moment of its own in its relaxations. Proposed forms in which a layer peels off, or a whole dense plane of a clean face slides onto other sites, were left out, since in a metastable crystal they begin another phase. The slab's middle, with 6 of its atoms, was held as in the crystal. The rest was relaxed on 48 k-points, and the energy is on 108 k-points, with Methfessel–Paxton smearing of 0.16 eV and, where its faces differ, a dipole correction. A relaxation had that only if the slab has a gap and its two vacuum levels differ by over 1 eV. The closed cell has the same points in the plane, and its cut was opened by lengthening its third vector, with fewer points along that as it opens, which can move the curve's tail by up to 3% of the work. All values are from plane waves to 600 eV and the PAW datasets Co_sv_GW and H_GW. Stresses were corrected for the basis's Pulay stress. The runs had collinear spin, from a ferromagnetic start. r²SCAN, RPBE and r²SCAN+rVV10 repeated the key energies, and the traction at PBEsol's peak, as single points on its structures, strained to their own lattices, but for r²SCAN+rVV10, which is on r²SCAN's. The other functionals had the starting moments of PBEsol's magnetic states, and tried no others. Bader's charges are from critic2. Neighbours are listed out to 2.98 Å, or to 1.22 times the nearest one's distance if that is more, and gaps are those on the k-mesh. There is no spin–orbit coupling, zero-point motion or temperature.", "known_errors": "On the cases calculated so far, the main method passed its check against published measurements, most of them taken from abstracts or at second hand: against hydrogen's measured heats of adsorption on metals, less those of solution, the sign was right in 16 of 16. The size was off by 27% (0.19 eV) at the median of 16, and typically 1.3 times the measured one, and the order was right in 96% of the pairs whose measurements differ by over 30%. In a few tests, a finer k-mesh, a thicker slab or single points in a second code, our DFT code, moved a guest's change in the relaxed work by about 0.01 eV, or under 1% of its cell's work. A harder search of 9 random cases moved none by over 0.01 eV. Those forms are included, but a face, or a guest on a site, may have a lower one too. The changes in the rigid work and the traction depend far more on the guest's form, and on how it lies to the cut: with N in AlN, two equally low forms give the first as 0.0 and −1.0 eV. r²SCAN overstates ferromagnetic metals' moments, so PBEsol is the main method here.", "change_in_the_relaxed_work_eV_per_guest": {"PBEsol": -0.63, "r2SCAN": -0.73, "RPBE": -0.66, "r2SCAN+rVV10": -0.72}, "agreement_on_that_change": "The methods agree on the sign. They span 0.1 eV, or 15% of their mean size.", "change_in_the_relaxed_work_percent": {"PBEsol": -12.6, "r2SCAN": -16.8, "RPBE": -17.0, "r2SCAN+rVV10": -14.3}, "change_in_the_rigid_work_eV_per_guest": {"PBEsol": -0.63, "r2SCAN": -0.75, "RPBE": -0.66, "r2SCAN+rVV10": -0.74}, "change_in_the_peak_traction_percent": {"PBEsol": -7.2, "r2SCAN": -9.6, "RPBE": -7.7, "r2SCAN+rVV10": -9.1}, "agreement_on_the_traction's_change": "The methods agree on the sign. They span 2.4 percentage points, or 29% of their mean size.", "relaxed_work_of_separation_J_per_m2": {"with_guests": {"PBEsol": 4.43, "r2SCAN": 3.65, "RPBE": 3.15, "r2SCAN+rVV10": 4.34}, "clean": {"PBEsol": 5.07, "r2SCAN": 4.38, "RPBE": 3.8, "r2SCAN+rVV10": 5.07}}, "peak_traction_GPa": {"with_guests": {"PBEsol": 33.8, "r2SCAN": 31.2, "RPBE": 26.7, "r2SCAN+rVV10": 33.3}, "clean": {"PBEsol": 36.4, "r2SCAN": 34.5, "RPBE": 28.9, "r2SCAN+rVV10": 36.7}}, "cut": {"bonds_broken_in_the_cell": "9 Co–Co of 2.44 Å", "outermost_atoms": "3 Co on both faces", "gap_between_its_atomic_planes_ang": 1.98}, "perfect_crystal_PBEsol": {"space_group": "P6_3/mmc (194)", "conventional_cell_to_which_the_indices_refer": {"a_ang": 2.457, "c_ang": 3.969, "gamma": 120.0}, "atoms": [{"element": "Co", "neighbours_ang": "6 Co at 2.439, 6 Co at 2.457", "bader_charge_e": 0.0, "moment_muB": 1.64}]}, "guest_in_the_crystal_PBEsol": {"distance_from_the_cut's_middle_ang": 0.0, "neighbours_ang": "6 Co at 1.769", "bader_charge_e": -0.26, "moment_muB": -0.02, "expansion_along_the_normal_ang": 0.05, "starts_on_the_coarser_mesh": [{"start": "one of the search's", "ended": "as the one given"}, {"start": "one of the search's", "energy_eV": 0.45, "distance_from_the_cut's_middle_ang": 0.46, "neighbours_ang": "4 Co at 1.592, 1 Co at 2.534, 3 Co at 2.822, 6 Co at 2.872", "moment_muB": -0.02}, {"start": "a shake of the best", "energy_eV": 0.0}], "structure": {"cell_ang": [[3.686, -2.128, 0.0], [3.686, 2.128, 0.0], [0.0, 0.0, 15.924]], "atoms_ang": ["Co -1.242 -0.739 1.023", "Co -1.223 0.691 2.999", "Co -1.222 -0.728 4.985", "Co -1.222 0.691 6.968", "Co -1.222 -0.728 8.951", "Co -1.222 0.691 10.934", "Co -1.223 -0.728 12.921", "Co -1.242 0.702 14.896", "Co 1.255 -0.739 1.023", "Co 1.236 0.691 2.999", "Co 1.235 -0.728 4.985", "Co 1.235 0.691 6.968", "Co 1.235 -0.728 8.951", "Co 1.235 0.691 10.934", "Co 1.236 -0.728 12.921", "Co 1.255 0.702 14.896", "Co 3.693 -0.705 1.023", "Co 3.693 0.690 2.999", "Co 3.693 -0.728 4.985", "Co 3.693 0.691 6.968", "Co 3.693 -0.728 8.951", "Co 3.693 0.691 10.934", "Co 3.693 -0.727 12.921", "Co 3.693 0.668 14.896", "H 3.693 -2.147 -0.002"]}}, "guest_on_a_face_PBEsol": {"face": "upper", "height_over_the_host's_outermost_atom_ang": 0.97, "neighbours_ang": "3 Co at 1.723", "bader_charge_e": -0.26, "moment_muB": -0.02, "work_function_eV": {"upper_face": 5.08, "lower_face": 5.14}, "moment_muB_per_cell": 38.16, "starts_on_the_coarser_mesh": [{"start": "one of the search's", "ended": "as the one given"}, {"start": "one of the search's", "energy_eV": 0.04, "face": "upper", "height_over_the_host's_outermost_atom_ang": 0.98, "neighbours_ang": "3 Co at 1.728, 1 Co at 2.912", "moment_muB": -0.02}, {"start": "one of the search's", "energy_eV": 0.76, "face": "upper", "height_over_the_host's_outermost_atom_ang": -0.94, "neighbours_ang": "3 Co at 1.736, 3 Co at 1.784, 3 Co at 2.949", "moment_muB": -0.02}, {"start": "a shake of the best", "energy_eV": 0.0}], "structure": {"cell_ang": [[3.686, -2.128, 0.0], [3.686, 2.128, 0.0], [0.0, 0.0, 26.4]], "atoms_ang": ["Co -1.229 -0.710 6.295", "Co -1.229 0.709 8.223", "Co -1.229 -0.710 10.235", "Co -1.229 0.709 12.203", "Co -1.229 -0.710 14.188", "Co -1.229 0.709 16.154", "Co -1.229 -0.709 18.163", "Co -1.232 0.711 20.095", "Co 1.229 -0.710 6.295", "Co 1.229 0.709 8.223", "Co 1.228 -0.710 10.235", "Co 1.228 0.709 12.203", "Co 1.228 -0.710 14.188", "Co 1.229 0.709 16.154", "Co 1.228 -0.709 18.163", "Co 1.231 0.711 20.095", "Co 3.686 -0.709 6.295", "Co 3.686 0.709 8.223", "Co 3.686 -0.710 10.235", "Co 3.686 0.709 12.203", "Co 3.686 -0.710 14.188", "Co 3.686 0.709 16.154", "Co 3.686 -0.710 18.163", "Co 3.686 0.706 20.095", "H 0.000 0.000 21.068"]}}, "clean_slab_PBEsol": {"work_function_eV": 5.13, "moment_muB_per_cell": 38.47, "largest_move_from_the_crystal's_sites_ang": 0.04}, "rigid_opening_with_guests_PBEsol": {"columns": ["opening_ang", "energy_J_per_m2", "traction_GPa", "largest_moment_muB"], "rows": ["0 | 0.0 | -0.21 | 1.64", "0.25 | 0.404 | 27.3 | 1.64", "0.45 | 1.031 | 33.5 | 1.69", "0.52 | 1.268 | 33.8 | 1.7", "0.65 | 1.704 | 32.8 | 1.72", "0.9 | 2.468 | 27.4 | 1.74", "1.4 | 3.529 | 15.3 | 1.76", "2.2 | 4.256 | 4.32 | 1.75", "apart | 4.502 | – | 1.76"]}, "rigid_opening_clean_PBEsol": {"columns": ["opening_ang", "energy_J_per_m2", "traction_GPa", "largest_moment_muB"], "rows": ["0 | 0.0 | -0.25 | 1.64", "0.25 | 0.417 | 28.7 | 1.7", "0.45 | 1.076 | 35.8 | 1.74", "0.53 | 1.367 | 36.4 | 1.75", "0.65 | 1.801 | 35.5 | 1.76", "0.9 | 2.638 | 30.7 | 1.77", "1.4 | 3.864 | 18.4 | 1.77", "2.2 | 4.781 | 6.22 | 1.76", "apart | 5.145 | – | 1.75"]}, "run_times": ["PBEsol relaxation of the crystal, in VASP (2 atoms): 621 s on 16 vCPUs (AMD EPYC).", "a search of cuts and their faces on the learned potential PET-OMat (8 atoms): 59 s on 16 vCPUs (Intel Xeon).", "PBEsol relaxation of a slab, in VASP (8 atoms): 302 s on 16 vCPUs (AMD EPYC).", "PBEsol relaxation of a slab, from a shake, in VASP (8 atoms): 1,439 s on 16 vCPUs (AMD EPYC).", "a search of faces in a wider cell on the learned potential PET-OMat (24 atoms): 91 s on 16 vCPUs (AMD EPYC).", "PBEsol relaxation of a slab, in VASP, 4 runs (24 to 25 atoms): 1,287 to 4,035 s each on 32 vCPUs (AMD EPYC, Intel Xeon).", "PBEsol relaxation of a slab, from a shake, in VASP, 2 runs (24 to 25 atoms): 4,781 to 6,080 s each on 32 vCPUs (AMD EPYC).", "a search of a guest's sites on the learned potential PET-OMat (24 atoms): 52 s on 16 vCPUs (AMD EPYC).", "PBEsol single point of the closed cell, in VASP, 3 runs (24 to 25 atoms): 585 to 956 s each on 32 vCPUs (AMD EPYC).", "PBEsol single point of a slab, in VASP, 4 runs (24 to 25 atoms): 1,057 to 1,755 s each on 32 vCPUs (AMD EPYC, Intel Xeon).", "PBEsol single point of a partly opened cut, in VASP, 14 runs (24 to 25 atoms): 636 to 1,539 s each on 32 vCPUs (AMD EPYC, Intel Xeon).", "r²SCAN relaxation of the crystal, in VASP (2 atoms): 538 s on 16 vCPUs (AMD EPYC).", "r²SCAN single point of the closed cell, in VASP, 2 runs (24 to 25 atoms): 810 to 1,379 s each on 32 vCPUs (AMD EPYC).", "r²SCAN single point of a slab, in VASP, 4 runs (24 to 25 atoms): 1,176 to 1,925 s each on 32 vCPUs (AMD EPYC).", "r²SCAN single point of a partly opened cut, in VASP, 2 runs (24 to 25 atoms): 1,490 to 2,126 s each on 32 vCPUs (AMD EPYC).", "RPBE relaxation of the crystal, in VASP (2 atoms): 219 s on 16 vCPUs (AMD EPYC).", "RPBE single point of the closed cell, in VASP, 2 runs (24 to 25 atoms): 881 to 984 s each on 32 vCPUs (AMD EPYC).", "RPBE single point of a slab, in VASP, 4 runs (24 to 25 atoms): 986 to 1,467 s each on 32 vCPUs (AMD EPYC).", "RPBE single point of a partly opened cut, in VASP, 2 runs (24 to 25 atoms): 849 to 928 s each on 32 vCPUs (AMD EPYC, Intel Xeon).", "r²SCAN+rVV10 single point of the closed cell, in VASP, 2 runs (24 to 25 atoms): 1,052 to 1,349 s each on 32 vCPUs (AMD EPYC).", "r²SCAN+rVV10 single point of a slab, in VASP, 4 runs (24 to 25 atoms): 1,531 to 3,320 s each on 32 vCPUs (AMD EPYC, Intel Xeon).", "r²SCAN+rVV10 single point of a partly opened cut, in VASP, 2 runs (24 to 25 atoms): 1,724 to 2,579 s each on 32 vCPUs (AMD EPYC).", "a search of a guest's sites under the faces on the learned potential PET-OMat (24 atoms): 16 s on 16 vCPUs (AMD EPYC).", "a search of a guest's sites in the crystal on the learned potential PET-OMat (24 atoms): 41 s on 16 vCPUs (Intel Xeon).", "PBEsol relaxation of the crystal with its guest, in VASP, 2 runs (25 atoms): 945 to 2,310 s each on 32 vCPUs (AMD EPYC, Intel Xeon).", "PBEsol relaxation of the crystal with its guest, from a shake, in VASP (25 atoms): 6,879 s on 32 vCPUs (AMD EPYC)."]}